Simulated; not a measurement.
{"property": "nucleation of a metal on a surface: a small cluster, flat against heaped", "metal": "Au", "atoms": 2, "substrate": "θ-TaN(0001), with a full layer of NH in the places of the next N", "series": ["Au clusters on θ-TaN(0001), with a full layer of NH in the places of the next N, by the number of atoms", "Clusters of 2 atoms on θ-TaN(0001), with a full layer of NH in the places of the next N, by the metal", "Clusters of 2 Au atoms, by the substrate"], "slab": "The slab was cut from the bulk crystal, with 7 atomic layers, and Ta outermost on both sides before its top was covered. The lowest 3 are held at the bulk's places. Its cell has 108 atoms. θ-TaN has the structure of WC, and isn't the usual hexagonal phase, ε. Barrier films are mostly cubic or amorphous. The full, ordered layer is an idealised ending.", "method": "Plane-wave PAW DFT, with a dipole correction, a 3×3 k-mesh and 0.15 eV of Gaussian smearing, from which the energies are extrapolated to none. PBEsol (cutoff 510 eV) chose the structures. r²SCAN+rVV10 (510 eV) and RPBE (510 eV) relaxed those again wherever they give a value, with no wider search. All are on r²SCAN+rVV10's lattice. In the DFT code each final energy had a search for lower electronic states with collinear spins, which doesn't try every magnetic order. There is no spin–orbit, zero-point or thermal term, and no vibrations were calculated. The free atom is in each method's lowest state, which needn't be the real atom's.", "search": "The learned potentials PET-MAD-S v1.6.0 and PET-OMat-S v1.0.0 (with D3) and a third one relaxed 350 random, grown and altered starts, and any that split or came within 4.3 Å of its periodic image was dropped. PBEsol at 450 eV on a 2×2 k-mesh shifted off Γ began to relax 16 of their low structures, and went on with 8, of which 4 had the full settings. A potential also chose some of the relaxations' steps, but every structure here ends on DFT's own forces (at most 0.06 eV/Å, or 0.08 in the other relaxed methods). In r²SCAN+rVV10 the lone adatom is a lower one, at another site or spin than the one that is printed, from a separate search for its diffusion in the same cell. The clusters had no such search, so that is left out of the agreement on the binding's sign.", "definitions": "A cluster is heaped if an atom sits on top of others, or stands over 1.2 Å above one and clearly further from the slab, so an upright one counts. Any other is called flat, and can be tilted, puckered or even three-dimensional. Either may be a saddle. One under which a bond of the slab has parted counts apart, as reacted. Reactions, alloying and defects weren't searched for. But for their difference, the energies are of the lower of flat and heaped, and a positive binding is a gain.", "known_errors": "This method missed our own marks against measurements. In r²SCAN+rVV10, dimers' binding on metals had a median error of 47% (0.09 eV; always guessing the measured median gives 34%), too strong in 6 of 14, with the right sign in 10 of 11 changes over 0.1 eV. Lone atoms' binding, nearly all on metals, had a median error of 26% (0.53 eV; always guessing the measured median gives 15%), too strong in 21 of 26, with the right sign in 48 of 62 changes over 0.1 eV. Whether the flat cluster of six is the lower gave the observed wetting in 50 of 59 pairs, and wrongly said 'wets' in 9 and 'does not wet' in 0, while guessing that metals alone are wetted gets 50. No nitride, silica or passivated face was among these. A search of twice the effort from another seed, on 25 random pairs of this sort, ended over 0.1 eV lower for 8 of 129 structures and as much higher for 1 (by at most 1.2 eV, or 11% of that one's binding against free atoms). It found 6 forms that the first hadn't, and missed 3. With a denser mesh (and a metal one layer thicker) or a wider sheet, the binding per atom of 12 clusters of four against free atoms moved by at most 0.09 eV (2%). Heaped less flat moved by at most 0.11 eV (10% of its mean size), but for one case whose new search missed the lowest heap, by 2.0 eV.", "doubts": ["Some of these results are doubtful; see the notes after them."], "energies_eV": {"heaped less flat, for the whole cluster (positive if flat is lower)": {"PBEsol": -0.38, "r²SCAN+rVV10": -0.36, "RPBE": -0.1}, "binding per atom, against lone adatoms": {"PBEsol": 0.56, "r²SCAN+rVV10": 0.59, "RPBE": 0.47}, "binding of the last atom, against a lone adatom": {"PBEsol": 1.12, "r²SCAN+rVV10": 1.17, "RPBE": 0.94}, "energy per atom over the bulk metal": {"PBEsol": 1.81, "r²SCAN+rVV10": 1.87, "RPBE": 1.22}, "binding per atom, against free atoms": {"PBEsol": 1.92, "r²SCAN+rVV10": 1.95, "RPBE": 1.24}}, "agreement_on_the_sign": {"heaped less flat, for the whole cluster (positive if flat is lower)": "all 3 methods agree", "binding per atom, against lone adatoms": "all 2 methods agree"}, "structures_in_PBEsol": {"surface_cell_ang": [[10.15, 0.0], [-5.07, 8.79]], "flat": {"shape": "a line", "raised_atoms": 0, "distances_between_neighbours_ang": [2.55], "each_atom's_nearest_in_the_slab_ang": ["H 2.27, H 2.43, H 2.48", "H 2.14"], "heights_over_the_clean_slab's_highest_atom_but_H_ang": [2.82, 3.0], "largest_move_of_a_slab_atom_but_H_ang": 0.03, "bader_charge_e": -0.4, "atoms'_Hirshfeld_moments_muB": [0.0, 0.0], "moment_of_the_cell_muB": 0.0, "work_function_eV": 4.46, "binding_within_the_cluster_lifted_off_and_frozen_eV": 2.58, "binding_of_that_frozen_cluster_to_the_slab_eV": 0.87, "distance_to_its_periodic_image_ang": 7.6, "atoms_from_its_middle_ang": ["Au -0.63 -1.11 -0.09", "Au 0.63 1.11 0.09"], "nearest_slab_atoms_ang": ["H 1.03 1.86 -1.87", "H -1.37 -2.29 -1.87", "H 0.98 -0.93 -1.91", "H -1.36 0.42 -1.90", "N 1.09 1.98 -2.92", "N -1.45 -2.41 -2.92", "N 1.08 -0.96 -2.94", "N -1.45 0.50 -2.93"]}, "heaped": {"shape": "a line", "raised_atoms": 1, "distances_between_neighbours_ang": [2.48], "each_atom's_nearest_in_the_slab_ang": ["H 3.51", "N 2.13, H 2.20, H 2.37"], "heights_over_the_clean_slab's_highest_atom_but_H_ang": [4.33, 2.07], "largest_move_of_a_slab_atom_but_H_ang": 0.12, "bader_charge_e": -0.23, "atoms'_Hirshfeld_moments_muB": [0.0, 0.0], "moment_of_the_cell_muB": 0.0, "work_function_eV": 4.63, "binding_within_the_cluster_lifted_off_and_frozen_eV": 2.61, "binding_of_that_frozen_cluster_to_the_slab_eV": 1.22, "distance_to_its_periodic_image_ang": 9.5, "atoms_from_its_middle_ang": ["Au 0.42 0.28 1.13", "Au -0.42 -0.28 -1.13"], "nearest_slab_atoms_ang": ["N -1.09 -0.74 -3.10", "H -1.68 -1.42 -2.54", "H 1.45 0.69 -2.20", "H -1.06 2.08 -2.19", "H 1.42 -2.21 -2.18", "N 1.48 0.69 -3.23", "N -1.09 2.15 -3.22"]}}, "lone_adatom": {"binding_against_the_free_atom_eV": {"PBEsol": 1.36, "r²SCAN+rVV10": 1.36, "RPBE": 0.77}, "in_PBEsol": {"each_atom's_nearest_in_the_slab_ang": ["H 2.21, H 2.21, H 2.22"], "heights_over_the_clean_slab's_highest_atom_but_H_ang": [2.7], "largest_move_of_a_slab_atom_but_H_ang": 0.03, "bader_charge_e": -0.5, "atoms'_Hirshfeld_moments_muB": [0.0], "moment_of_the_cell_muB": 0.0, "work_function_eV": 4.64}}, "free_atom's_unpaired_electrons": {"PBEsol": 1.0, "r²SCAN+rVV10": 1.0, "RPBE": 1.0}, "bulk_metal_cohesive_energy_eV": {"PBEsol": 3.73, "r²SCAN+rVV10": 3.82, "RPBE": 2.46}, "clean_slab_in_PBEsol": {"work_function_eV": 2.85}, "notes_on_the_results": {"doubts": ["The lone adatom is only metastable. A separate search found one that stretches or opens a bond of the surface, and is more strongly bound by 0.68 eV in r²SCAN+rVV10 (33% of its binding) and 0.29 eV in RPBE (27% of its binding).", "The program questioned the state or energy of the clean slab in r²SCAN+rVV10 (lower_energy_magnetic_state).", "The clean slab is magnetic in r²SCAN+rVV10, which may be an artefact, and the energies there include whatever of that magnetism the metal quenches."]}, "run_times": ["relaxations with a learned potential, and not DFT, 6 runs (109 to 110 atoms): 1 to 10 s each on one shared H100.", "search for a cluster's structures on the learned potential PET-MAD-S v1.6.0, 2 runs (109 to 110 atoms): 130 to 511 s each on 8 vCPUs (Intel Xeon).", "search for a cluster's structures on the learned potential PET-OMat-S v1.0.0, 2 runs (109 to 110 atoms): 110 to 274 s each on 8 vCPUs (AMD EPYC, Intel Xeon).", "PBEsol points of a first look at a cluster, in the DFT code, 9 runs (109 to 110 atoms): 73 to 253 s each on 8 vCPUs (AMD EPYC, AMD EPYC 9755, Intel Xeon).", "PBEsol points of a first look at a cluster (first steps chosen on PET-MAD-S v1.6.0, corrected to them), in the DFT code, 8 runs (109 to 110 atoms): 99 to 212 s each on 8 vCPUs (AMD EPYC, Intel Xeon).", "PBEsol points of a first look at a cluster (first steps chosen on PET-OMat-S v1.0.0, corrected to them), in the DFT code, 7 runs (109 to 110 atoms): 103 to 154 s each on 8 vCPUs (AMD EPYC).", "PBEsol points that relax a cluster (first steps chosen on PET-OMat-S v1.0.0, corrected to them), in the DFT code (110 atoms): 366 s on 8 vCPUs (AMD EPYC 9755).", "PBEsol points that relax a cluster, with the search for lower states (first steps chosen on PET-MAD-S v1.6.0, corrected to them), in the DFT code, 3 runs (109 to 110 atoms): 541 to 879 s each on 32 vCPUs (AMD EPYC, Intel Xeon).", "PBEsol points that relax a cluster, with the search for lower states (first steps chosen on PET-OMat-S v1.0.0, corrected to them), in the DFT code, 5 runs (109 to 110 atoms): 485 to 1,024 s each on 32 vCPUs (AMD EPYC, AMD EPYC 9755, Intel Xeon).", "r²SCAN+rVV10 points that relax a cluster, with the search for lower states (first steps chosen on PET-MAD-S v1.6.0, corrected to them), in the DFT code (110 atoms): 3,717 s on 32 vCPUs (Intel Xeon).", "RPBE points that relax a cluster, with the search for lower states (first steps chosen on PET-MAD-S v1.6.0, corrected to them), in the DFT code (110 atoms): 1,806 s on 32 vCPUs (AMD EPYC).", "PBEsol single points of a cluster lifted off its slab, with the search for lower states, in the DFT code, 2 runs (2 atoms): 10 to 16 s each on 8 vCPUs (AMD EPYC, AMD EPYC 9755).", "r²SCAN+rVV10 points that relax a cluster, with the search for lower states (first steps chosen on PET-OMat-S v1.0.0, corrected to them), in the DFT code, 3 runs (109 to 110 atoms): 2,096 to 7,329 s each on 32 vCPUs (AMD EPYC, Intel Xeon).", "RPBE points that relax a cluster, with the search for lower states (first steps chosen on PET-OMat-S v1.0.0, corrected to them), in the DFT code, 3 runs (109 to 110 atoms): 1,167 to 1,723 s each on 32 vCPUs (AMD EPYC, AMD EPYC 9755, Intel Xeon).", "r²SCAN+rVV10 relaxation of a clean slab (108 atoms): 5,467 s on 16 vCPUs (AMD EPYC).", "PBEsol relaxation of a clean slab, 2 runs (108 atoms): 94 to 536 s each on 16 vCPUs (AMD EPYC).", "test of whether clusters break a slab's bonds, on the learned potential PET-MAD-S v1.6.0 (112 atoms): 158 s on 4 vCPUs (AMD EPYC).", "test of whether clusters break a slab's bonds, on the learned potential PET-OMat-S v1.0.0 (112 atoms): 229 s on 4 vCPUs (AMD EPYC).", "drawing of a cluster's random starts, 14 runs (109 to 114 atoms): 2 to 5 s each on 4 vCPUs (AMD EPYC, Intel Xeon).", "RPBE relaxation of a clean slab, 2 runs (108 atoms): 120 to 1,288 s each on 16 vCPUs (AMD EPYC).", "PBEsol points of a first look at a cluster, in the DFT code, 2 runs (109 atoms): 190 to 242 s each on 16 vCPUs (AMD EPYC, Intel Xeon).", "PBEsol points of a first look at a cluster (first steps chosen on PET-MAD-S v1.6.0, corrected to them), in the DFT code, 4 runs (109 atoms): 181 to 415 s each on 16 vCPUs (AMD EPYC, Intel Xeon).", "PBEsol points of a first look at a cluster (first steps chosen on PET-OMat-S v1.0.0, corrected to them), in the DFT code, 2 runs (109 atoms): 165 to 513 s each on 16 vCPUs (Intel Xeon).", "PBEsol single point of a clean slab, with the search for lower states, in the DFT code (108 atoms): 505 s on 16 vCPUs (AMD EPYC).", "PBEsol states of a free atom in the DFT code (1 atoms): 11 s on 8 vCPUs (AMD EPYC).", "PBEsol relaxation of a bulk metal in the DFT code (1 atoms): 8 s on 8 vCPUs (AMD EPYC).", "r²SCAN+rVV10 single point of a clean slab, with the search for lower states, in the DFT code (108 atoms): 3,111 s on 16 vCPUs (AMD EPYC).", "r²SCAN+rVV10 states of a free atom in the DFT code (1 atoms): 33 s on 8 vCPUs (AMD EPYC).", "r²SCAN+rVV10 relaxation of a bulk metal in the DFT code (1 atoms): 11 s on 8 vCPUs (AMD EPYC).", "RPBE single point of a clean slab, with the search for lower states, in the DFT code (108 atoms): 939 s on 16 vCPUs (AMD EPYC).", "RPBE states of a free atom in the DFT code (1 atoms): 12 s on 8 vCPUs (AMD EPYC).", "RPBE relaxation of a bulk metal in the DFT code (1 atoms): 10 s on 8 vCPUs (AMD EPYC)."]}